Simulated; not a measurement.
{"formula": "Fr3SiTe3", "space_group": "C2/m", "property": "Bader charges", "method": {"name": "r²SCAN+rVV10, with Bader's analysis of the density", "program": "our DFT code", "known_error": "In our tests on over 100 crystals, our DFT code's and VASP's mean charges of an element differed by 0.01 e in the median, and by about 0.3 e at most, in perchlorates, where our DFT code's match a calculation with all the electrons."}, "notes": ["A Bader charge is not an oxidation state: in a salt it's usually smaller, and in an alloy it also counts how the atoms share the space.", "Our own script averages the atoms' charges, and gives any maximum of the density on a bond between two like atoms of a non-metal or metalloid to those atoms.", "The values leave out spin–orbit coupling.", "The remaining notes are on the crystal's structure and ground state.", "Nearly all the compounds of Fr from which the hull is built are copies of like elements' compounds, so a missing competing phase is likelier than usual.", "The gap in r²SCAN+rVV10 is typically 20 to 30% too narrow, by our tests.", "With spin–orbit coupling a gap in r²SCAN+rVV10 is usually too narrow, so it needn't be nearer the real one than the gap without."], "values": {"mean_charges_e": {"Fr": 0.76, "Si": 0.73, "Te": -1.01}, "mean_basin_volumes_Å3": {"Fr": 46.5, "Si": 17.2, "Te": 54.3}}, "structure": {"cell": {"a": 10.328, "b": 14.948, "c": 9.407, "beta": 115.43}, "sites": [["Fr", "4e", 0.25, 0.25, 0], ["Fr", "4h", 0, 0.1675, 0.5], ["Fr", "4i", 0.2744, 0, 0.3226], ["Si", "4i", 0.4004, 0, 0.8681], ["Te", "4i", 0.1568, 0, 0.8741], ["Te", "8j", 0.0873, 0.3626, 0.2831]], "relaxed_in": "r²SCAN+rVV10", "starting_structure": "a guess, made by putting other elements into another crystal's structure, with its cell estimated from like compounds, by learned potentials and a fit to DFT's volumes"}, "ground_state": {"method": "r²SCAN+rVV10", "program": "our DFT code", "energy_above_hull_meV_per_atom": 0, "magnetic_order": "none"}, "notes_on_the_results": {"notes": ["The basins leave out 2% of the cell, where the density is under 0.001 electrons per bohr³."]}, "run_times": {"this_property": ["Our DFT code, r²SCAN+rVV10 single point with Bader charges (14 atoms, 4×4×4 k-mesh): 16 s on 16 vCPUs (AMD EPYC)."]}}